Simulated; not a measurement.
{"formula": "Na8Sb2Po", "space_group": "Immm", "property": "orbital make-up of the electronic states", "method": {"name": "r²SCAN+rVV10, with Löwdin's projections of the states", "program": "our DFT code", "known_error": "In our tests on 61 crystals, our DFT code and VASP agreed within 0.05 eV on a centre and 1 point on a share nine times in ten, but another choice of orbitals often changes a share by 10 to 60% of itself, and typically moves a centre by 0.1 eV, or by 0.3 for an early metal's d and 0.7 for a metal's p."}, "notes": ["Our DFT code projects the states on free atoms' orbitals, made orthogonal by Löwdin's method, and our own script averages over energy, so counts and shares are approximate.", "A shell's centre is the mean energy of the middle 80% of its filled states, over all its element's atoms, and its marks are the means around their 10% and 90% points. Its count includes its share of the bonds, so a formally empty shell has one too.", "Energies are from the valence-band top, and states are counted down to −17 eV. A shell may have gaps between its marks, so its centre is a mean and needn't be a level. Weight in a distant band can pull a mark far out, and the centre too.", "The shares of the highest filled and the lowest empty state are means over any states that are degenerate with them. Those within 0.3 eV can differ, since a flatter band nearby can outweigh that state.", "These states are calculated without spin–orbit coupling, which would split Po 6p and Sb 5p.", "The remaining notes are on the crystal's structure and ground state.", "Nearly all the compounds of Po from which the hull is built are copies of like elements' compounds, so a missing competing phase is likelier than usual.", "Without spin–orbit coupling, a narrow gap in r²SCAN+rVV10 of a compound of Sb, Te, Hg or Tl can be too wide as well as too narrow."], "caution": "Some of these results are doubtful; see the notes after them.", "structure": {"cell": {"a": 5.227, "b": 7.487, "c": 15.721}, "sites": [["Na", "4g", 0, 0.2891, 0], ["Na", "4i", 0, 0, 0.177], ["Na", "8l", 0, 0.2299, 0.3422], ["Sb", "4j", 0.5, 0, 0.3211], ["Po", "2b", 0, 0.5, 0.5]], "relaxed_in": "r²SCAN+rVV10", "starting_structure": "a guess, made by putting other elements into another crystal's structure, with its cell estimated from like compounds, by learned potentials and a fit to DFT's volumes"}, "values": {"filled_shells": {"Sb 5s": {"electrons_per_atom": 1.7, "centre_eV": -7.94, "lower_mark_eV": -8.1, "upper_mark_eV": -7.1}, "Sb 5p": {"electrons_per_atom": 4.8, "centre_eV": -0.97, "lower_mark_eV": -2.0, "upper_mark_eV": -0.4}, "Po 6p": {"electrons_per_atom": 5.2, "centre_eV": -2.28, "lower_mark_eV": -2.9, "upper_mark_eV": -1.1}}, "shares_within_0.3_eV_of_the_valence_band_top_percent": {"Sb 5p": 92, "Po 6p": 3, "the rest": 5}, "shares_within_0.3_eV_of_the_conduction_band_bottom_percent": {"Sb 5s": 19, "Sb 5p": 10, "Po 6p": 2, "the rest": 69}, "shares_of_the_highest_filled_state_percent": {"Sb 5p": 98, "the rest": 2}, "shares_of_the_lowest_empty_state_percent": {"Sb 5s": 22, "the rest": 77}}, "ground_state": {"method": "r²SCAN+rVV10", "program": "our DFT code", "energy_above_hull_meV_per_atom": 9, "magnetic_order": "none"}, "notes_on_the_results": {"notes": ["The rest of the states lies in shells that aren't named, such as most elements' outer s, or in no orbital, as between the atoms. At the conduction-band bottom it is so large that the named shells are a poor description. Most metals' empty p shells aren't projected on, so their neighbours' counts and shares take in part of that weight."]}, "run_times": {"this_property": ["Our DFT code, r²SCAN+rVV10 single point with density of states (11 atoms, 6×6×6 k-mesh, 11×11×11 k-mesh for the density of states): 46 s on 16 vCPUs (Intel Xeon)."]}}